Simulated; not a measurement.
{"material": "P-62m Pd₂Ge(10-10) on P-4m2 AlInP₂(100) [zincblende (110)]", "family": "metals on semiconductors and insulators", "design": {"substrate": "AlInP2", "film": "Pd2Ge", "fit": 1}, "method": "One abrupt interface between two stoichiometric slabs in vacuum, at 0 K, with the film strained to the substrate. Indices are on the axes of each space group's standard setting. Each crystal was relaxed beforehand in r²SCAN+rVV10 in VASP. The learned potential PET-MAD ranked its faces and endings, and with D3 chose the arrangement, and but for magnetic metals and some other magnets set the film's thinning and inner displacements and each slab's far face, which DFT holds as they are. r²SCAN+rVV10 in our DFT code (PAW, 480 eV, dipole correction) relaxed up to 6 Å on each side of the interface, and the same atoms of each slab alone, for up to three pairs of endings. The values are those of the pair with the highest work of separation less the cost of its two cuts, which is the potential's less what the bare slabs gain in DFT. Band edges are those of the unstrained bulk crystals in HSE06, plus any spin–orbit shift from r²SCAN in VASP, lined up by the atoms' potentials in each slab's middle, and followed to the interface along any field there.", "check_against_measurements": {"summary": "The barriers were compared with published measurements on 249 pairs, whatever face was measured and with a pair's two barriers related by its measured gap, and were 0.45 eV off for electrons and 0.53 for holes (root mean square), with the largest misses on wide gaps. Their differences between two substrates under one metal beat predicting none, though for electrons only narrowly without the gaps of over 5 eV, but those between two metals on one substrate didn't: they were 0.44 eV off against 0.38, though 70% of those measured at 0.2 eV or more had the right sign. The works were compared with those of 62 pairs, mostly from liquid drops on ceramics or glass and then raised by 28% (the median by which the solid metals' calculated surface energies exceed their liquids' measured surface tensions), and were 0.76 J/m² too high on average, most of all on nitrides, SiC and diamond, and their differences were worse than predicting none (1.04 against 0.54 J/m²). The dipole is unchecked. Where two metals' barriers were calculated to differ by 0.65 eV or more, the measured difference was typically a third of that, so a ranking of metals is the calculation's, and may not hold in real contacts. The 25 electron barriers that were calculated at 0.6 eV or less, with 1.5 eV or more for holes, were 0.5 eV too low on average. About a fifth of the library was added after this comparison: most of its magnets, ordered alloys and semimetals, every crystal of over 24 atoms, and those with Pr, Nd or a noble gas. Eleven electron barriers with those metals, seven of them Cr's, were then 0.77 eV off, or 0.43 without Cr on BN, which was 2.2 eV too low. Three more were stopped unfinished.", "properties": {"electron barrier": {"bar": "missed, with an error in a change of substrate of 0.63 eV, against a bar of 0.40 and 1.31 for predicting no change", "least_change_taken_as_resolved": "0.65 eV"}, "hole barrier": {"bar": "missed, with an error in a change of substrate of 0.80 eV, against a bar of 0.40 and 1.71 for predicting no change", "least_change_taken_as_resolved": "0.8 eV"}}, "failed": {"a barrier's change between two metals on one substrate": "an error of 0.44 eV, against a bar of 0.40 and 0.38 for predicting no change", "work of separation": "an error in a change of 1.04 J/m², against a bar of 0.45 and 0.54 for predicting no change"}}, "known_limit": "Against measurements of liquid metals on crystals with a gap, this method's works of separation did worse than predicting no change. They are those of ideal, clean faces, and can be many times the measured ones, above all on diamond, SiC and nitrides.", "warnings": ["Under this face, AlInP₂'s ordered cell has planes with unlike shares of In and Al, where a random alloy's are alike. So its bare levels and the values belong to this ordering and ending, and needn't be the alloy's.", "AlInP₂ is a small ordered cell, which stands for a crystal whose mixed atoms are usually disordered. Its gap and band edges may differ from a random one's by a few tenths of an eV.", "Nothing tests how far the two crystals would react in time, or whether this interface could be grown. Other faces, endings or oxygen contents can give very different values."], "caution": "Some of these results are doubtful; see the notes after them.", "substrate": {"formula": "AlInP2", "space_group": "P-4m2", "lattice_lengths_A": [4.0, 4.0, 5.688], "face": "(100)", "cells_in_the_ending": 1, "outer_planes_before_relaxing": "AlP, InP at 2.0 Å", "on_the_relaxed_bare_face": "each element's outermost atom lies at a depth of 0.0 Å for P, 0.7 Å for Al and 2.1 Å for In", "hse06_gap_eV": 2.19, "r2scan_rvv10_gap_without_spin_orbit_coupling_eV": 1.84, "spin_orbit_coupling_included": true, "bare_ionisation_energy_eV": 5.94, "bare_electron_affinity_eV": 3.76}, "film": {"formula": "Pd2Ge", "space_group": "P-62m", "lattice_lengths_A": [6.668, 6.668, 3.485], "face": "(10-10)", "cells_in_the_ending": 1, "outer_planes_before_relaxing": "Pd, Ge at 0.4 Å, Pd at 0.7 Å, Pd at 2.0 Å", "on_the_relaxed_bare_face": "each element's outermost atom lies at a depth of 0.0 Å for Pd and 0.4 Å for Ge", "note": "The lattice lengths are the unstrained crystal's, and the bare levels the strained film's.", "bare_work_function_eV": 4.67}, "fit": "5 cells of Pd₂Ge(10-10) on 5 of AlInP₂(100), with [1-21-6] along [02-1], in 113.7 Å² and 190 atoms; the film is strained by +2.1% and −4.1% in the plane and +1.7% along its normal", "values": {"electron_barrier_eV": 1.14, "hole_barrier_eV": 1.05, "work_of_separation_J_per_m2": 1.81, "shortest_distance_across_A": 2.32, "interface_dipole_eV": -0.23}, "standard_errors": {}, "definitions": {"electron_barrier_eV": "The substrate's conduction edge less the Fermi level.", "hole_barrier_eV": "The Fermi level less the substrate's valence edge.", "work_of_separation_J_per_m2": "The energy to part the interface into two relaxed slabs, with the film still strained.", "shortest_distance_across_A": "The shortest distance between an atom of the substrate and one of the film.", "interface_dipole_eV": "How far joining raises the film's levels against the substrate's, from where a common vacuum level puts them."}, "search": ["the learned potential PET-MAD, with D3's dispersion, relaxed 96 placings of 6 pairs of endings, and has a work of separation of 1.84 J/m² for this one", "AlInP₂ ends, before relaxing and in one cell of its face, in AlP, InP at 2.0 Å", "Pd₂Ge ends, before relaxing and in one cell of its face, in Pd, Ge at 0.4 Å, Pd at 0.7 Å, Pd at 2.0 Å", "AlInP₂'s indices are on its ordered cell's axes, and its (100) is the (110) face of its parent zincblende"], "other_endings": ["in the same DFT with Pd₂Ge ending in Pd, Ge at 0.3 Å, Pd at 0.7 Å, Pd₂Ge at 2.3 Å, which ranks 0.13 J/m² behind: electron barrier 1.10 eV, hole barrier 1.08 eV, dipole −0.09 eV and work of separation 1.61 J/m², with a bare work function of 4.77 eV for Pd₂Ge and Pd–P nearest across (its joined cell's furthest atom, of Al, moved 0.54 Å)", "in the same DFT with AlInP₂ ending in InP, AlP at 2.0 Å, which ranks 0.16 J/m² behind: electron barrier 1.12 eV, hole barrier 1.06 eV, dipole −0.04 eV and work of separation 1.66 J/m², with a bare ionisation energy of 5.78 eV for AlInP₂ and Pd–P nearest across (its joined cell's furthest atom, of Ge, moved 0.85 Å)"], "bonding": "shortest distance across 2.32 Å (Pd–P, the film's atom first); contacts within 1.17 times their covalent radii and 0.7 Å of both atoms' shortest: Pd–P 7.0 per nm² at 2.32–2.71 Å, Ge–P 1.8 per nm² at 2.35–2.38 Å, Pd–Al 7.9 per nm² at 2.43–2.64 Å, Ge–Al 1.8 per nm² at 2.60–2.66 Å", "structure": {"cell_A": [[-7.999, 5.688, 0.0], [-4.0, -11.376, 0.0], [0.0, 0.0, 43.2]], "symbols": "In P Al P In P Al P In P Al P In P Al P In P Al P In P Al P In P Al P In P Al P In P Al P In P Al P In P Al P In P Al P In P Al P In P Al P In P Al P In P Al P In P Al P In P Al P In P Al P In P Al P In P Al P In P Al P In P Al P In P Al P In P Al P Pd Pd Ge Pd Ge Pd Pd Ge Pd Pd Pd Ge Pd Ge Pd Pd Ge Pd Pd Pd Ge Pd Ge Pd Pd Ge Pd Pd Pd Ge Pd Ge Pd Pd Ge Pd Pd Pd Ge Pd Ge Pd Pd Ge Pd Pd Pd Ge Pd Ge Pd Pd Ge Pd Pd Pd Ge Pd Ge Pd Pd Ge Pd Pd Pd Ge Pd Ge Pd Pd Ge Pd Pd Pd Ge Pd Ge Pd Pd Ge Pd Pd Pd Ge Pd Ge Pd Pd Ge Pd", "substrate_atoms": 100, "positions_from_the_learned_potential_A": [[-8.01, -6.11, 7.21], [-6.0, -1.75, 6.63], [-6.0, -2.87, 8.71], [-8.0, -4.16, 8.76], [-8.0, -5.71, 10.8], [-6.0, -1.58, 10.76], [-6.0, -2.84, 12.77], [-8.0, -4.14, 12.77], [-8.0, -5.69, 14.77], [-6.0, -1.55, 14.77], [-6.0, -2.84, 16.77], [-8.0, -4.14, 16.77], [-8.0, -5.69, 18.77], [-6.0, -1.55, 18.77], [-5.98, -2.83, 20.78], [-8.0, -4.07, 20.72], [-7.97, -5.72, 22.6], [-5.97, -1.54, 22.79], [-6.04, -2.71, 24.85], [-7.84, -4.35, 24.73], [-8.01, -0.42, 7.21], [-6.0, 3.94, 6.63], [-6.0, 2.82, 8.71], [-8.0, 1.53, 8.76], [-8.0, -0.02, 10.8], [-6.0, 4.11, 10.76], [-6.0, 2.84, 12.77], [-8.0, 1.55, 12.77], [-8.0, -0.0, 14.77], [-6.0, 4.14, 14.77], [-6.0, 2.84, 16.77], [-8.0, 1.55, 16.77], [-8.0, -0.0, 18.77], [-6.0, 4.14, 18.77], [-6.04, 2.82, 20.74], [-8.02, 1.5, 20.83], [-7.98, -0.02, 22.92], [-6.02, 4.18, 22.67], [-5.99, 2.95, 24.66], [-8.03, 1.69, 24.85], [-4.01, -6.11, 7.21], [-2.0, -1.75, 6.63], [-2.0, -2.87, 8.71], [-4.0, -4.16, 8.76], [-4.0, -5.71, 10.8], [-2.0, -1.58, 10.76], [-2.0, -2.84, 12.77], [-4.0, -4.14, 12.77], [-4.0, -5.69, 14.77], [-2.0, -1.55, 14.77], [-2.0, -2.84, 16.77], [-4.0, -4.14, 16.77], [-4.0, -5.69, 18.77], [-2.0, -1.55, 18.77], [-2.0, -2.87, 20.73], [-4.0, -4.15, 20.79], [-3.99, -5.73, 22.79], [-2.04, -1.51, 22.65], [-2.07, -2.82, 24.59], [-4.02, -4.16, 24.77], [-4.01, -0.42, 7.21], [-6.0, -7.44, 6.63], [-6.0, -8.56, 8.71], [-4.0, 1.53, 8.76], [-4.0, -0.02, 10.8], [-6.0, -7.27, 10.76], [-6.0, -8.53, 12.77], [-4.0, 1.55, 12.77], [-4.0, -0.0, 14.77], [-6.0, -7.24, 14.77], [-6.0, -8.53, 16.77], [-4.0, 1.55, 16.77], [-4.0, -0.0, 18.77], [-6.0, -7.24, 18.77], [-5.98, -8.58, 20.74], [-4.02, 1.57, 20.76], [-4.01, 0.03, 22.78], [-5.97, -7.25, 22.7], [-6.29, -7.81, 24.96], [-3.94, 1.73, 24.66], [-8.01, 5.27, 7.21], [-10.0, -1.75, 6.63], [-10.0, -2.87, 8.71], [-4.0, -9.85, 8.76], [-8.0, 5.67, 10.8], [-10.0, -1.58, 10.76], [-10.0, -2.84, 12.77], [-4.0, -9.83, 12.77], [0.0, 0.0, 14.77], [-10.0, -1.55, 14.77], [-10.0, -2.84, 16.77], [-4.0, -9.83, 16.77], [0.0, 0.0, 18.77], [-10.0, -1.55, 18.77], [-10.02, -2.83, 20.76], [-3.99, -9.85, 20.81], [-0.04, 0.0, 22.87], [-9.98, -1.6, 22.79], [-9.94, -3.17, 24.57], [-3.97, -10.06, 25.01], [-10.07, -1.4, 36.22], [-3.9, -9.17, 36.5], [-5.98, -7.81, 36.57], [-7.88, -2.81, 34.97], [-10.3, -3.22, 34.59], [-4.6, -7.54, 34.22], [-9.3, -1.29, 32.94], [-5.44, -9.44, 32.63], [-11.05, -3.39, 32.25], [-5.16, -7.58, 30.67], [-8.53, -3.0, 30.74], [-2.62, -7.18, 30.73], [-11.11, -3.31, 29.18], [-6.99, -2.75, 28.73], [-9.08, -1.34, 28.67], [-4.85, -7.33, 27.06], [-10.5, -2.51, 26.97], [-8.08, -2.72, 26.44], [-2.87, -3.68, 36.22], [-4.7, -5.76, 36.5], [-6.78, -4.4, 36.57], [-8.68, 0.61, 34.97], [-3.1, -5.5, 34.59], [-5.4, -4.13, 34.22], [-2.1, -3.56, 32.94], [-6.24, -6.03, 32.63], [-3.86, -5.66, 32.25], [-5.93, -4.24, 30.72], [-9.37, 0.57, 30.68], [-3.45, -3.81, 30.68], [-3.85, -5.63, 29.06], [-7.88, 0.85, 28.71], [-2.09, -3.53, 28.29], [-5.25, -3.96, 27.02], [-3.09, -5.42, 26.66], [-8.59, 0.14, 26.46], [-9.27, -4.81, 36.22], [-7.1, 4.48, 36.5], [-1.18, 0.15, 36.57], [-7.08, -6.22, 34.97], [-9.5, -6.64, 34.59], [-11.8, -5.27, 34.22], [-8.5, -4.7, 32.94], [-0.64, -1.48, 32.63], [-10.25, -6.8, 32.25], [-4.37, -11.04, 30.65], [-7.74, -6.32, 30.63], [-9.89, -5.0, 30.62], [-10.22, -6.93, 29.03], [-6.31, -5.9, 28.66], [-8.66, -4.68, 28.4], [-11.4, -5.21, 27.11], [-9.52, -6.73, 26.66], [-7.25, -5.95, 26.32], [-4.47, 3.15, 36.22], [-6.3, 1.07, 36.5], [-8.38, 2.43, 36.57], [-6.28, -9.63, 34.97], [-4.7, 1.33, 34.59], [-7.0, 2.69, 34.22], [-7.7, -8.11, 32.94], [-7.84, 0.8, 32.63], [-5.45, 1.16, 32.25], [-7.54, 2.6, 30.72], [-2.96, 1.7, 30.69], [-5.03, 3.02, 30.68], [-5.5, 1.19, 29.08], [-5.46, -9.35, 28.7], [-7.65, -8.11, 28.24], [-7.0, 2.56, 26.99], [-4.56, 1.07, 26.83], [-5.99, -9.83, 26.29], [-3.67, -0.26, 36.22], [-5.5, -2.35, 36.5], [-7.58, -0.98, 36.57], [-1.48, -1.67, 34.97], [-3.9, -2.08, 34.59], [-6.2, -0.72, 34.22], [-2.9, -0.15, 32.94], [-7.04, -2.61, 32.63], [-4.65, -2.25, 32.25], [-6.77, -0.81, 30.66], [-2.13, -1.79, 30.66], [-4.25, -0.37, 30.7], [-4.61, -2.24, 29.15], [-0.63, -1.45, 28.71], [-2.86, -0.06, 28.51], [-5.93, -1.01, 26.86], [-3.63, -1.88, 26.85], [-1.36, -1.26, 26.34]], "relaxed_positions_A": [[-8.01, -6.11, 7.21], [-6.0, -1.75, 6.63], [-6.0, -2.87, 8.71], [-8.0, -4.16, 8.76], [-8.0, -5.71, 10.8], [-6.0, -1.58, 10.76], [-6.0, -2.84, 12.77], [-8.0, -4.14, 12.77], [-8.0, -5.69, 14.77], [-6.0, -1.55, 14.77], [-6.0, -2.84, 16.77], [-8.0, -4.14, 16.77], [-8.0, -5.69, 18.77], [-6.0, -1.55, 18.77], [-5.98, -2.84, 20.78], [-8.0, -4.09, 20.73], [-8.0, -5.72, 22.63], [-6.01, -1.55, 22.79], [-6.05, -2.66, 24.89], [-7.85, -4.35, 24.78], [-8.01, -0.42, 7.21], [-6.0, 3.94, 6.63], [-6.0, 2.82, 8.71], [-8.0, 1.53, 8.76], [-8.0, -0.02, 10.8], [-6.0, 4.11, 10.76], [-6.0, 2.84, 12.77], [-8.0, 1.55, 12.77], [-8.0, 0.0, 14.77], [-6.0, 4.14, 14.77], [-6.0, 2.84, 16.77], [-8.0, 1.55, 16.77], [-8.0, 0.0, 18.77], [-6.0, 4.14, 18.77], [-6.05, 2.84, 20.76], [-8.02, 1.5, 20.83], [-8.0, -0.01, 22.91], [-6.05, 4.19, 22.71], [-5.99, 2.92, 24.69], [-8.06, 1.71, 24.83], [-4.01, -6.11, 7.21], [-2.0, -1.75, 6.63], [-2.0, -2.87, 8.71], [-4.0, -4.16, 8.76], [-4.0, -5.71, 10.8], [-2.0, -1.58, 10.76], [-2.0, -2.84, 12.77], [-4.0, -4.14, 12.77], [-4.0, -5.69, 14.77], [-2.0, -1.55, 14.77], [-2.0, -2.84, 16.77], [-4.0, -4.14, 16.77], [-4.0, -5.69, 18.77], [-2.0, -1.55, 18.77], [-2.01, -2.88, 20.73], [-4.0, -4.18, 20.81], [-4.0, -5.76, 22.81], [-2.05, -1.5, 22.63], [-2.08, -2.76, 24.6], [-4.04, -4.1, 24.74], [-4.01, -0.42, 7.21], [-6.0, -7.44, 6.63], [-6.0, -8.56, 8.71], [-4.0, 1.53, 8.76], [-4.0, -0.02, 10.8], [-6.0, -7.27, 10.76], [-6.0, -8.53, 12.77], [-4.0, 1.55, 12.77], [-4.0, 0.0, 14.77], [-6.0, -7.24, 14.77], [-6.0, -8.53, 16.77], [-4.0, 1.55, 16.77], [-4.0, 0.0, 18.77], [-6.0, -7.24, 18.77], [-6.0, -8.58, 20.74], [-4.04, 1.56, 20.76], [-4.04, 0.01, 22.76], [-6.0, -7.26, 22.71], [-6.29, -7.89, 24.96], [-3.97, 1.68, 24.66], [-8.01, 5.27, 7.21], [-10.0, -1.75, 6.63], [-10.0, -2.87, 8.71], [-4.0, -9.85, 8.76], [-8.0, 5.67, 10.8], [-10.0, -1.58, 10.76], [-10.0, -2.84, 12.77], [-4.0, -9.83, 12.77], [0.0, 0.0, 14.77], [-10.0, -1.55, 14.77], [-10.0, -2.84, 16.77], [-4.0, -9.83, 16.77], [0.0, 0.0, 18.77], [-10.0, -1.55, 18.77], [-10.02, -2.83, 20.78], [-4.0, -9.84, 20.8], [-0.07, 0.03, 22.86], [-9.98, -1.63, 22.83], [-9.98, -3.17, 24.66], [-3.97, -10.08, 25.03], [-10.06, -1.41, 36.25], [-3.89, -9.18, 36.54], [-5.97, -7.82, 36.61], [-7.87, -2.82, 35.0], [-10.28, -3.23, 34.62], [-4.58, -7.55, 34.25], [-9.28, -1.3, 32.98], [-5.43, -9.45, 32.66], [-11.04, -3.4, 32.29], [-5.11, -7.57, 30.66], [-8.51, -3.01, 30.78], [-2.6, -7.24, 30.72], [-11.02, -3.28, 29.0], [-6.95, -2.79, 28.83], [-8.95, -1.33, 28.72], [-4.9, -7.44, 27.12], [-10.45, -1.94, 26.9], [-8.1, -2.75, 26.48], [-2.86, -3.69, 36.25], [-4.69, -5.77, 36.54], [-6.77, -4.41, 36.61], [-8.67, 0.6, 35.0], [-3.08, -5.51, 34.62], [-5.38, -4.14, 34.25], [-2.08, -3.57, 32.98], [-6.23, -6.04, 32.66], [-3.84, -5.67, 32.29], [-5.89, -4.27, 30.75], [-9.36, 0.54, 30.71], [-3.41, -3.81, 30.7], [-3.8, -5.64, 29.02], [-7.85, 0.86, 28.72], [-2.04, -3.47, 28.35], [-5.4, -3.95, 27.08], [-3.09, -5.11, 26.67], [-8.6, 0.13, 26.44], [-9.26, -4.82, 36.25], [-7.09, 4.47, 36.54], [-1.17, 0.14, 36.61], [-7.07, -6.23, 35.0], [-9.48, -6.64, 34.62], [-11.78, -5.28, 34.25], [-8.48, -4.71, 32.98], [-0.63, -1.49, 32.66], [-10.24, -6.81, 32.29], [-4.32, -11.0, 30.6], [-7.73, -6.32, 30.67], [-9.88, -4.98, 30.62], [-10.2, -6.94, 29.07], [-6.25, -5.95, 28.7], [-8.56, -4.71, 28.42], [-11.34, -5.35, 27.09], [-9.44, -6.82, 26.72], [-7.2, -6.0, 26.3], [-4.46, 3.14, 36.25], [-6.29, 1.06, 36.54], [-8.37, 2.42, 36.61], [-6.27, -9.64, 35.0], [-4.68, 1.32, 34.62], [-6.98, 2.68, 34.25], [-7.68, -8.12, 32.98], [-7.83, 0.79, 32.66], [-5.44, 1.16, 32.29], [-7.53, 2.58, 30.74], [-2.92, 1.71, 30.72], [-5.01, 3.0, 30.72], [-5.47, 1.23, 29.05], [-5.39, -9.4, 28.73], [-7.58, -8.12, 28.28], [-7.12, 2.61, 27.01], [-4.51, 0.98, 26.84], [-6.0, -9.89, 26.32], [-3.66, -0.27, 36.25], [-5.49, -2.35, 36.54], [-7.57, -0.99, 36.61], [-1.47, -1.68, 35.0], [-3.88, -2.09, 34.62], [-6.18, -0.73, 34.25], [-2.88, -0.16, 32.98], [-7.03, -2.62, 32.66], [-4.64, -2.26, 32.29], [-6.74, -0.8, 30.66], [-2.1, -1.77, 30.71], [-4.23, -0.36, 30.72], [-4.58, -2.26, 29.17], [-0.6, -1.41, 28.74], [-2.86, -0.05, 28.58], [-6.0, -1.01, 26.95], [-3.67, -1.81, 26.87], [-1.41, -1.24, 26.39]], "largest_force_eV_per_A": 0.054}, "notes_on_the_results": {"warnings": ["The joined cell has rearranged, moving an atom of Ge in Pd₂Ge by 1.3 Å, and another search could end elsewhere."]}, "run_times": ["structure search with the learned potential PET-MAD and D3 (190 atoms): 649 s on 16 vCPUs (AMD EPYC).", "r²SCAN+rVV10 potentials and edges of a bulk crystal in our DFT code (4 atoms): 5 s on 16 vCPUs (AMD EPYC).", "HSE06 band edges of a bulk crystal in our DFT code (4 atoms): 7 s on 16 vCPUs (AMD EPYC).", "r²SCAN+rVV10 relaxation of a slab in our DFT code, 7 runs (90 to 190 atoms): 89 to 1,180 s each on 16 vCPUs (AMD EPYC, Intel Xeon).", "r²SCAN+rVV10 single point of a slab in our DFT code, 3 runs (190 atoms): 323 to 601 s each on 60 vCPUs (AMD EPYC, Intel Xeon).", "r²SCAN+rVV10 single point of a slab in our DFT code, 4 runs (90 to 100 atoms): 115 to 221 s each on 16 vCPUs (Intel Xeon)."]}